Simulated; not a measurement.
{"what": "One Ar atom of 50 eV hits a rearranged form of amorphous Si₃N₄ with F and NH, along the normal, as an ion from a plasma would", "aimed_at": "a point 0.1 Å from the middle of the widest gap between the top atoms", "series": "Other records change one of the energy, the projectile, the angle, the aim and the surface.", "method": "Born–Oppenheimer dynamics on r²SCAN forces from plane-wave PAW DFT in VASP, at a cutoff of 400 eV, with the PAW files Si_GW, N_GW_new, H_GW, F_GW_new and Ar_GW, the Γ point, Gaussian smearing of 0.08 eV and no dipole correction. Our script moved the atoms by velocity Verlet, with a varying time step. The slab was relaxed in r²SCAN, to forces of 0.02 eV/Å, and starts at rest, with no thermal or zero-point motion. The Ar arrives as a neutral atom with 50 eV far from the surface, and stands for an ion that has been neutralised on its way in. The atoms at the slab's back are on weak springs, with friction and a mass of at least 16 daltons, so that they take up the shock as a deep solid would. Atoms over 6.1 Å to the side of the first contact have a weaker friction, which takes up what would have spread sideways, unless the projectile has touched them or they're off their sites. Spin-polarised states are tried as atoms come loose. They're also tried every 70 steps while a bond is broken. If a trial's state is lower, and the atom or group that gains the moment is loose, that gets the difference back as motion, having been pulled back by too high a state. Otherwise the difference is lost. Whatever comes clear of the slab is taken out of the cell, and its energy is corrected for the rest of its way by calculating it and the slab apart. The run ends 60 fs after the last atom had 1 eV or was on its way out, or at a limit of time or steps. It goes on for up to 510 fs after the hardest collision while a halogen, or a projectile heavier than He, is driven in and most of the energy is potential, since it may then rebound. If a bond has changed, an atom other than H is over 2 Å from its place, or the slab has gained or lost an atom, it's then relaxed with its back held, which is a sudden quench.", "surface": "The slab was cut from a glass that learned NEP potentials quenched from the melt, and that r²SCAN+rVV10 relaxed to zero stress. Its lower part is held, and the cut bonds there are capped with H. The learned PET-MAD-S 1.6 annealed both the glass and the slab's top, and r²SCAN+rVV10 then chose among several forms. This is one patch of 1.2 nm² of one glass, whose sites differ from each other and from other patches'. Its top has tetrahedra that share an edge, which may be unusually reactive. All that, and any count in its name, describes the surface as it was first made. A further search with nothing added, on learned potentials and then in DFT, found a rearranged form, which is the start here. Its energy against the first, in eV a cell, is -0.44 in r²SCAN+rVV10, -0.82 in RPBE and -0.46 in rev-vdW-DF2. Back bonds broken: 2 Si–N. New ones: 2 Si–N. Pairs of tetrahedra that share an edge, which may be unusually reactive: 6, against 5 at first. A real surface needn't have this form. For this impact it was repeated sideways, to 2 times the area. The cell is Si₆₂N₈₂F₁₀H₃₆, over 233 Å², and 8.8 Å thick. Here only 54 atoms count as its back, and the rest are free.", "known_errors": "This is one trajectory, and no yield or mean. The first collision changes smoothly with the aim and the energy, but what leaves and what damage stays can change wholly with a shift of a few tenths of an Å, as a real surface's vibrations would bring. The surface is undamaged, where one under a plasma is soon disordered. The electrons stay in their ground state, so an ion's neutralisation energy and any heating of the electrons are left out. Along the part of its path that lies no more than 1 Å outside the slab, Lindhard and Scharff's formula puts the projectile's loss to them at 3.4 eV (7% of its energy), which is only a rough guide for so slow an atom, and ignores the slab's gap, which should lessen it. The usual cells' sizes and frictions were tested with the learned potential NEP89 and a ZBL repulsion, on 780 impacts of Ar at 25 to 75 eV on 13 surfaces, against cells of about 800 to 1,500 atoms, which for the amorphous ones were wider but no deeper. The projectile's fate was the same in 97%, and the energy that it kept differed by a mean 0.4% of the impact's. Where either cell lost an atom off its top, both lost as many in about 70%. The counts of broken bonds differed by 28% of their mean. This sort of impact hasn't been checked against measurements.", "depths": "Depths count down from the host's top, which is the highest atom of its own elements in the slab at rest, outside any loose molecule, and are negative above that. Bonds are judged by distance.", "first_atoms_near_the_line_of_flight_in_r²SCAN": [{"atom": "H", "depth_Å": 1.72, "off_the_line_by_Å": 0.24, "bonded_to": "1 N", "its_shortest_bond_Å": 1.02, "Bader_charge_e": 0.54}, {"atom": "N", "depth_Å": 2.53, "off_the_line_by_Å": 0.37, "bonded_to": "2 Si and 1 H", "its_shortest_bond_Å": 1.02, "Bader_charge_e": -2.07}, {"atom": "Si", "depth_Å": 2.44, "off_the_line_by_Å": 1.99, "bonded_to": "4 N", "its_shortest_bond_Å": 1.68, "Bader_charge_e": 3.1}, {"atom": "Si", "depth_Å": 3.28, "off_the_line_by_Å": 1.63, "bonded_to": "4 N", "its_shortest_bond_Å": 1.69, "Bader_charge_e": 3.09}], "the_hardest_collision": {"about": "The step with the greatest force on the projectile, before anything had left. Its potential energy counts from the slab at rest and the projectile far away, and is a single point in each method on r²SCAN's structures.", "fs": 16.9, "depth_Å": 1.17, "nearest_atom": "N", "distance_Å": 1.62, "r²SCAN_force_eV_per_Å": 30.4, "the_projectile's_kinetic_energy_eV": 30.0, "potential_energy_eV": {"r²SCAN": 12.56, "r²SCAN+rVV10": 12.36, "PBEsol": 11.7, "RPBE": 12.76}, "the_methods'_spread": "1.06 eV, which is 2% of the impact's energy"}, "starting_structure": {"about": "36 atoms at and beneath the first contact, relaxed in r²SCAN. All places are in Cartesian Å, with x and y from the aim, and z from the host's top. The line of flight crosses x = y = 0 at z = -0.82.", "cell": [[-10.136, 10.854, 0.0], [-11.321, -10.854, 0.0], [0.0, 0.0, 22.8]], "r²SCAN_gap_on_these_k-points_eV": 4.48, "atoms": ["F 0.50 -3.67 0.61", "F -3.69 1.07 -0.33", "F 1.72 3.30 -0.37", "H 2.73 -3.18 -0.58", "F 3.74 -0.81 -0.72", "Si -3.80 -2.45 -0.82", "Si 0.56 -3.83 -0.97", "H 3.58 1.31 -0.99", "N 2.22 -3.65 -1.32", "N -2.83 -1.16 -1.51", "Si 2.83 3.46 -1.52", "H 0.22 0.11 -1.72", "N -0.57 -2.75 -1.73", "N 3.59 1.97 -1.76", "Si -3.56 0.39 -1.78", "Si -1.63 -4.07 -1.86", "N -1.96 4.20 -1.93", "Si 4.51 -1.15 -2.09", "Si -0.26 4.19 -2.41", "Si -1.37 -1.44 -2.44", "N -0.35 -0.11 -2.53", "N -2.65 1.51 -2.77", "N 0.04 2.49 -2.86", "Si 2.72 -3.38 -2.95", "Si -3.04 3.24 -2.96", "N 2.13 3.85 -3.03", "N 3.17 -1.68 -3.13", "Si -1.04 1.26 -3.28", "N 1.39 -3.95 -3.86", "Si 1.45 2.42 -3.90", "N -1.98 -1.59 -4.09", "N 2.29 0.93 -4.27", "Si 2.56 -0.78 -4.49", "N -1.15 1.04 -5.01", "Si -2.14 -0.39 -5.32", "N 1.35 -1.65 -5.34"]}, "run_times": ["r²SCAN relaxation in VASP, 2 runs (190 atoms): 3,212 to 3,741 s each on 32 vCPUs (AMD EPYC, Intel Xeon).", "single points of a free atom or molecule in VASP, in several spin states (r²SCAN), 2 runs (1 atoms): 30 to 32 s each on 16 vCPUs (AMD EPYC).", "a leg of a r²SCAN trajectory in VASP, 12 runs (191 atoms): 6,371 to 8,303 s each on 32 vCPUs (AMD EPYC, Intel Xeon).", "single points in VASP (r²SCAN, r²SCAN+rVV10, PBEsol, RPBE), 2 runs (190 to 191 atoms): 456 to 472 s each on 32 vCPUs (Intel Xeon).", "single points of a free atom or molecule in VASP, in several spin states (r²SCAN, r²SCAN+rVV10, PBEsol, RPBE) (1 atoms): 54 s on 16 vCPUs (AMD EPYC).", "r²SCAN single point in VASP, with Bader's charges by critic2 (190 atoms): 361 s on 32 vCPUs (AMD EPYC)."]}